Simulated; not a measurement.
{"series": "Pairs of an interstitial F with a defect on a site of Ca in fluorite-type CaF2, at the charge 0", "what_changes": "the partner", "about": "These values are gathered from the members' own records, and the series may have further members that aren't given here. A pair of members is compared in the methods that have both. The methods disagree on it if two put it in opposite orders, each by more than any stated margin, and it's otherwise too close to tell if one is within that margin. Signs are counted likewise. A percentage is null where the mean size is within the margin. Agreement between methods doesn't show that they're right.", "quantities": [{"quantity": "the relaxation volume, in Å³", "methods_and_checks": ["Plane-wave PAW DFT, from supercells' stresses, with each method on its own lattice. Against measurements, and as a share of their mean size, HSE06 missed the volumes of 12 dopants in Si, Ge, GaAs and diamond by 20% on average, the pressure shifts of 16 levels in Si, Ge, GaAs and InP by 19%, and the traceless dipoles of 6 defects in Si and diamond by 26%, with every clear sign right. Most of those levels' shifts are largely the band's own. No other host was checked, and so no oxide or nitride."], "members": [{"member": "La on a site of Ca", "HSE06": 14.2, "DD-r²SCAN": 14.0, "r²SCAN": 14.3}, {"member": "Na on a site of Ca", "HSE06": 13.4, "DD-r²SCAN": 12.4, "r²SCAN": 12.2}, {"member": "Y on a site of Ca", "HSE06": 3.6, "DD-r²SCAN": 3.4, "r²SCAN": 3.9}, {"member": "a vacancy of Ca", "HSE06": 12.9, "DD-r²SCAN": 11.0, "r²SCAN": 10.2}], "agreement": {"margin": 0.7, "all methods": {"on_each_member's_sign": {"agree": 4, "disagree": 0}, "on_each_pair's_order": {"agree": 5, "disagree": 0, "too_close_to_tell": 1}}, "DD-r²SCAN against HSE06": {"on_each_member's_sign": {"agree": 4, "disagree": 0}, "on_each_pair's_order": {"agree": 5, "disagree": 0, "too_close_to_tell": 1}, "mean_difference": -0.825, "mean_absolute_difference_as_percent_of_the_mean_size": 7.5, "mean_absolute_difference_in_changes_between_members_as_percent_of_their_mean_size": 18.3}, "r²SCAN against HSE06": {"on_each_member's_sign": {"agree": 4, "disagree": 0}, "on_each_pair's_order": {"agree": 5, "disagree": 0, "too_close_to_tell": 1}, "mean_difference": -0.875, "mean_absolute_difference_as_percent_of_the_mean_size": 9.8, "mean_absolute_difference_in_changes_between_members_as_percent_of_their_mean_size": 31.9}}}]}